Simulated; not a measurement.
{"formula": "TiIr2", "space_group": "Cmmm", "property": "orbital make-up of the electronic states", "method": {"name": "r²SCAN, with Löwdin's projections of the states", "program": "our DFT code", "known_error": "In our tests on 61 crystals, our DFT code and VASP agreed within 0.05 eV on a centre and 1 point on a share nine times in ten, but another choice of orbitals often changes a share by 10 to 60% of itself, and typically moves a centre by 0.1 eV, or by 0.3 for an early metal's d and 0.7 for a metal's p."}, "notes": ["Our DFT code projects the states on free atoms' orbitals, made orthogonal by Löwdin's method, and our own script averages over energy, so counts and shares are approximate.", "A shell's centre is the mean energy of the middle 80% of its filled states, over all its element's atoms, and its marks are the means around their 10% and 90% points. Its count includes its share of the bonds, so a formally empty shell has one too.", "Energies are from the Fermi level, and states are counted down to −12 eV, or −17 for Ti 3d. A shell may have gaps between its marks, so its centre is a mean and needn't be a level. Weight in a distant band can pull a mark far out, and the centre too.", "Densities of states are of both spins, and are converged to about 5%, except beside narrow peaks and in dips. Those at the Fermi level are averaged over about 0.1 eV, so beside a steep edge they take in its tail.", "The rest of the states lies in shells that aren't named, such as most elements' outer s, or in no orbital, as between the atoms. Most metals' empty p shells aren't projected on, so their neighbours' counts and shares take in part of that weight.", "These states are calculated without spin–orbit coupling, which would split Ir 5d."], "structure": {"cell": {"a": 3.867, "b": 11.888, "c": 3.788}, "sites": [["Ti", "4i", 0, 0.3441, 0], ["Ir", "2a", 0, 0, 0], ["Ir", "2c", 0.5, 0, 0.5], ["Ir", "4j", 0, 0.1658, 0.5]], "relaxed_in": "r²SCAN", "starting_structure": "a guess, made by putting other elements into another crystal's structure, and relaxing or resizing it with learned potentials"}, "values": {"filled_shells": {"Ti 3d": {"electrons_per_atom": 2.8, "centre_eV": -2.5, "lower_mark_eV": -5.5, "upper_mark_eV": -0.5}, "Ir 5d": {"electrons_per_atom": 7.9, "centre_eV": -3.28, "lower_mark_eV": -5.7, "upper_mark_eV": -0.9}}, "states_at_the_fermi_level_per_eV_per_atom": 0.56, "mean_states_per_eV_per_atom_in_ranges_from_the_fermi_level": {"−1.5 to 0 eV": 0.99, "−0.3 to 0 eV": 0.75, "0 to 0.3 eV": 0.44, "0 to 1.5 eV": 0.53}, "shares_at_the_fermi_level_percent": {"Ir 5d": 61, "Ti 3d": 25, "the rest": 14}, "states_at_the_fermi_level_per_eV_per_atom_of_its_element": {"Ti 3d": 0.42, "Ir 5d": 0.51}}, "ground_state": {"method": "r²SCAN", "program": "our DFT code", "energy_above_hull_meV_per_atom": 1, "magnetic_order": "none"}, "notes_on_the_results": {"notes": ["Within 1.5 eV of the Fermi level the density of states, per eV and atom and averaged over about 0.1 eV, is highest (1.22) at the lower end of that range. Within 1.5 eV of the Fermi level it is lowest (0.30) at +0.50 eV."]}, "run_times": {"this_property": ["Our DFT code, r²SCAN single point with density of states (6 atoms, 900 k-points, 5,508-point k-mesh for the density of states): 20 s on 16 vCPUs (AMD EPYC)."]}}